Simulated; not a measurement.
{"property": "nucleation of a metal on a surface: a small cluster, flat against heaped", "metal": "Re", "atoms": 6, "substrate": "bare AlN(10-10)", "series": ["Re clusters on bare AlN(10-10), by the number of atoms", "Clusters of 6 atoms on bare AlN(10-10), by the metal", "Clusters of 6 Re atoms, by the substrate"], "slab": "The slab was cut from the bulk crystal, with 4 bilayers and a bare, relaxed back. The lowest 2 are held. Its cell has 96 atoms.", "method": "Plane-wave PAW DFT, with a dipole correction, a 2×2 k-mesh and 0.03 eV of Gaussian smearing, from which the energies are extrapolated to none. r²SCAN+rVV10 (cutoff 510 eV) chose the structures. PBEsol (510 eV) and rev-vdW-DF2 (510 eV) relaxed those again wherever they give a value, with no wider search. All are on r²SCAN+rVV10's lattice. HSE06+D3(BJ) (510 eV) gives single points on r²SCAN+rVV10's structures. In the DFT code each final energy had a search for lower electronic states with collinear spins, which doesn't try every magnetic order. There is no spin–orbit, zero-point or thermal term, and no vibrations were calculated. The free atom is in each method's lowest state, which needn't be the real atom's.", "search": "The learned potentials PET-MAD-S v1.6.0 and PET-OMat-S v1.0.0 (with D3) and a third one relaxed 530 random, grown and altered starts, and any that split or came within 4.3 Å of its periodic image was dropped. r²SCAN+rVV10 at 450 eV on a 1×1 k-mesh shifted off Γ began to relax 23 of their low structures, and went on with 8, of which 3 had the full settings. A potential also chose some of the relaxations' steps, but every structure here ends on DFT's own forces (at most 0.06 eV/Å, or 0.08 in the other relaxed methods). In PBEsol and rev-vdW-DF2 the lone adatom is a lower one, at another site or spin than the one that is printed, from a separate search for its diffusion in the same cell. The clusters had no such search, so that is left out of the agreement on the binding's sign.", "definitions": "A cluster is heaped if an atom sits on top of others, or stands over 1.2 Å above one and clearly further from the slab, so an upright one counts. Any other is called flat, and can be tilted, puckered or even three-dimensional. Either may be a saddle. One under which a bond of the slab has parted counts apart, as reacted. Reactions, alloying and defects weren't searched for. But for their difference, the energies are of the lower of flat and heaped, and a positive binding is a gain.", "known_errors": "This method missed our own marks against measurements. In r²SCAN+rVV10, dimers' binding on metals had a median error of 47% (0.09 eV; always guessing the measured median gives 34%), too strong in 6 of 14, with the right sign in 10 of 11 changes over 0.1 eV. Lone atoms' binding, nearly all on metals, had a median error of 26% (0.53 eV; always guessing the measured median gives 15%), too strong in 21 of 26, with the right sign in 48 of 62 changes over 0.1 eV. Whether the flat cluster of six is the lower gave the observed wetting in 50 of 59 pairs, and wrongly said 'wets' in 9 and 'does not wet' in 0, while guessing that metals alone are wetted gets 50. No nitride, silica or passivated face was among these. A search of twice the effort from another seed, on 25 random pairs of this sort, ended over 0.1 eV lower for 8 of 129 structures and as much higher for 1 (by at most 1.2 eV, or 11% of that one's binding against free atoms). It found 6 forms that the first hadn't, and missed 3. With a denser mesh (and a metal one layer thicker) or a wider sheet, the binding per atom of 12 clusters of four against free atoms moved by at most 0.09 eV (2%). Heaped less flat moved by at most 0.11 eV (10% of its mean size), but for one case whose new search missed the lowest heap, by 2.0 eV.", "doubts": ["Some of these results are doubtful; see the notes after them."], "note": "Its flat form's atoms differ in height by 1.0 Å, so that form isn't a level layer.", "energies_eV": {"heaped less flat, for the whole cluster (positive if flat is lower)": {"r²SCAN+rVV10": 0.93, "PBEsol": 0.92, "rev-vdW-DF2": 0.79, "HSE06+D3(BJ)": 0.91}, "binding per atom, against lone adatoms": {"r²SCAN+rVV10": 2.8, "PBEsol": 2.91, "rev-vdW-DF2": 2.88, "HSE06+D3(BJ)": 2.57}, "binding of the last atom, against a lone adatom": {"r²SCAN+rVV10": 4.46, "PBEsol": 4.47, "rev-vdW-DF2": 4.44}, "energy per atom over the bulk metal": {"r²SCAN+rVV10": 2.44, "PBEsol": 2.47, "rev-vdW-DF2": 2.31}, "binding per atom, against free atoms": {"r²SCAN+rVV10": 5.52, "PBEsol": 6.32, "rev-vdW-DF2": 5.78, "HSE06+D3(BJ)": 5.16}, "binding against two clusters, of 4 and 2 atoms": {"r²SCAN+rVV10": 4.14, "PBEsol": 4.3, "rev-vdW-DF2": 4.04, "HSE06+D3(BJ)": 4.16}, "binding against two clusters, of 3 and 3 atoms": {"r²SCAN+rVV10": 4.75, "PBEsol": 5.15, "rev-vdW-DF2": 4.93}}, "agreement_on_the_sign": {"heaped less flat, for the whole cluster (positive if flat is lower)": "all 4 methods agree", "binding per atom, against lone adatoms": "all 2 methods agree"}, "structures_in_r²SCAN+rVV10": {"surface_cell_ang": [[10.56, 0.0], [-4.69, 8.77]], "flat": {"shape": "three-dimensional", "raised_atoms": 0, "distances_between_neighbours_ang": [2.24, 2.25, 2.33, 2.46, 2.46, 2.52, 2.57, 2.89, 3.07], "each_atom's_nearest_in_the_slab_ang": ["N 2.01", "Al 2.67", "N 1.96", "N 2.02", "Al 2.60", "N 1.98"], "heights_over_the_clean_slab's_highest_atom_but_H_ang": [1.85, 2.62, 1.69, 1.92, 2.68, 1.7], "largest_move_of_a_slab_atom_but_H_ang": 0.5, "bader_charge_e": -0.37, "atoms'_Hirshfeld_moments_muB": [0.3, 1.0, -0.3, 1.0, 1.0, 1.1], "moment_of_the_cell_muB": 4.0, "highest_filled_and_lowest_empty_level_on_the_mesh_from_the_vacuum_eV": [-4.86, -4.37], "binding_within_the_cluster_lifted_off_and_frozen_eV": 19.6, "binding_of_that_frozen_cluster_to_the_slab_eV": 13.52, "distance_to_its_periodic_image_ang": 5.3, "atoms_from_its_middle_ang": ["Re 1.87 -1.51 -0.23", "Re -0.69 -0.42 0.55", "Re -2.22 1.41 -0.39", "Re -0.03 -2.69 -0.16", "Re 1.32 0.74 0.61", "Re -0.24 2.46 -0.38"], "nearest_slab_atoms_ang": ["N -2.32 0.81 -2.25", "N 0.35 2.28 -2.25", "N 2.78 -2.15 -1.90", "N 0.00 -3.61 -1.96", "Al 1.26 0.61 -1.99", "Al -1.39 -0.82 -2.00", "Al 1.10 -2.32 -2.87", "Al -1.30 2.13 -3.08", "Al -1.01 4.87 -1.86", "Al -3.74 3.45 -1.90", "Al -4.06 0.61 -2.91", "Al 1.51 3.58 -2.91", "N 0.21 -0.64 -2.97", "Al 3.85 -0.86 -2.83", "Al -1.67 -3.80 -2.84"]}, "heaped": {"shape": "three-dimensional", "raised_atoms": 1, "distances_between_neighbours_ang": [2.27, 2.27, 2.36, 2.36, 2.42, 2.44, 2.47, 2.78, 3.04], "each_atom's_nearest_in_the_slab_ang": ["Al 3.22", "Al 2.78", "N 1.97", "N 1.95", "N 2.00", "Al 2.73"], "heights_over_the_clean_slab's_highest_atom_but_H_ang": [3.1, 2.47, 1.73, 1.89, 1.69, 2.55], "largest_move_of_a_slab_atom_but_H_ang": 0.45, "bader_charge_e": -0.43, "atoms'_Hirshfeld_moments_muB": [0.8, -0.4, 0.1, -1.0, 0.1, 0.6], "moment_of_the_cell_muB": 0.0, "highest_filled_and_lowest_empty_level_on_the_mesh_from_the_vacuum_eV": [-4.78, -4.33], "binding_within_the_cluster_lifted_off_and_frozen_eV": 20.07, "binding_of_that_frozen_cluster_to_the_slab_eV": 12.12, "distance_to_its_periodic_image_ang": 5.6, "atoms_from_its_middle_ang": ["Re 0.35 0.55 0.86", "Re 2.58 0.10 0.23", "Re -0.87 2.03 -0.51", "Re -2.43 0.39 -0.35", "Re 1.34 -1.64 -0.55", "Re -0.97 -1.42 0.31"], "nearest_slab_atoms_ang": ["N -3.07 0.15 -2.18", "N -0.35 1.62 -2.36", "N 1.95 -2.76 -2.08", "Al 0.54 -0.04 -2.29", "Al -2.10 -1.57 -2.17", "Al 3.11 1.46 -2.13", "Al -1.82 4.31 -2.04", "Al -2.05 1.45 -3.14", "Al 3.08 -1.46 -3.03", "Al 0.30 -2.95 -3.08", "Al 0.77 2.95 -3.10", "N -0.57 -1.27 -3.19", "N 2.17 0.18 -3.18"]}}, "states_in_HSE06+D3(BJ)": {"flat": {"moment_of_the_cell_muB": 4.0, "highest_filled_and_lowest_empty_level_on_the_mesh_from_the_vacuum_eV": [-4.96, -4.08]}, "heaped": {"moment_of_the_cell_muB": 0.0, "highest_filled_and_lowest_empty_level_on_the_mesh_from_the_vacuum_eV": [-4.79, -3.94]}, "clean slab": {"band_edges_from_the_vacuum_on_a_2x2_mesh_through_Gamma_eV": [-6.3, -2.43]}, "D3's_part_of_heaped_less_flat_which_can_jump_with_coordination_eV": -0.02}, "lone_adatom": {"binding_against_the_free_atom_eV": {"r²SCAN+rVV10": 2.72, "PBEsol": 3.41, "rev-vdW-DF2": 2.89, "HSE06+D3(BJ)": 2.59}, "in_r²SCAN+rVV10": {"each_atom's_nearest_in_the_slab_ang": ["N 2.00"], "heights_over_the_clean_slab's_highest_atom_but_H_ang": [1.56], "largest_move_of_a_slab_atom_but_H_ang": 0.32, "bader_charge_e": -0.24, "atoms'_Hirshfeld_moments_muB": [2.8], "moment_of_the_cell_muB": 3.0, "highest_filled_and_lowest_empty_level_on_the_mesh_from_the_vacuum_eV": [-4.33, -3.11]}}, "free_atom's_unpaired_electrons": {"r²SCAN+rVV10": 5.0, "PBEsol": 5.0, "rev-vdW-DF2": 5.0, "HSE06+D3(BJ)": 5.0}, "bulk_metal_cohesive_energy_eV": {"r²SCAN+rVV10": 7.96, "PBEsol": 8.79, "rev-vdW-DF2": 8.08}, "clean_slab_in_r²SCAN+rVV10": {"band_edges_from_the_vacuum_on_a_2x2_mesh_through_Gamma_eV": [-5.83, -2.68]}, "other_runs": "Those of the lone adatom, the clean slab and the other references are in this pair's record of two atoms, and each smaller cluster's in its own.", "notes_on_the_results": {"doubts": ["With 5 and 6 Re a learned potential gave a lower structure that came too near its periodic image, such as an endless chain, so a larger cell may hold a lower and longer shape.", "The program questioned the state or energy of the flat cluster in HSE06+D3(BJ) (dispersion_reference_change, unconfirmed_state) and the heaped cluster in HSE06+D3(BJ) (dispersion_reference_change)."]}, "run_times": ["relaxations with a learned potential, and not DFT, 5 runs (102 atoms): 1 to 25 s each on one shared H100.", "search for a cluster's structures on the learned potential PET-MAD-S v1.6.0 (102 atoms): 951 s on 8 vCPUs (AMD EPYC).", "search for a cluster's structures on the learned potential PET-OMat-S v1.0.0 (102 atoms): 459 s on 8 vCPUs (AMD EPYC).", "r²SCAN+rVV10 points of a first look at a cluster, in the DFT code, 11 runs (102 atoms): 15 to 20 s each on one H100.", "r²SCAN+rVV10 points of a first look at a cluster (first steps chosen on PET-MAD-S v1.6.0, corrected to them), in the DFT code, 7 runs (102 atoms): 24 to 54 s each on one H100.", "r²SCAN+rVV10 points of a first look at a cluster (first steps chosen on PET-OMat-S v1.0.0, corrected to them), in the DFT code, 5 runs (102 atoms): 21 to 28 s each on one H100.", "r²SCAN+rVV10 points that relax a cluster (first steps chosen on PET-MAD-S v1.6.0, corrected to them), in the DFT code, 3 runs (102 atoms): 28 to 38 s each on one H100.", "r²SCAN+rVV10 points that relax a cluster (first steps chosen on PET-OMat-S v1.0.0, corrected to them), in the DFT code, 3 runs (102 atoms): 27 to 41 s each on one H100.", "r²SCAN+rVV10 points that relax a cluster, in the DFT code, 2 runs (102 atoms): 12 to 15 s each on one H100.", "r²SCAN+rVV10 points that relax a cluster, with the search for lower states (first steps chosen on PET-OMat-S v1.0.0, corrected to them), in the DFT code, 2 runs (102 atoms): 36 to 49 s each on one H100.", "r²SCAN+rVV10 points that relax a cluster, with the search for lower states (first steps chosen on PET-MAD-S v1.6.0, corrected to them), in the DFT code (102 atoms): 65 s on one H100.", "PBEsol points that relax a cluster, with the search for lower states (first steps chosen on PET-OMat-S v1.0.0, corrected to them), in the DFT code (102 atoms): 39 s on one H100.", "rev-vdW-DF2 points that relax a cluster, with the search for lower states (first steps chosen on PET-OMat-S v1.0.0, corrected to them), in the DFT code (102 atoms): 41 s on one H100.", "HSE06+D3(BJ) single point of a cluster on its slab, with the search for lower states, in the DFT code, 2 runs (102 atoms): 89 to 108 s each on one H100.", "r²SCAN+rVV10 single points of a cluster lifted off its slab, with the search for lower states, in the DFT code, 2 runs (6 atoms): 19 to 24 s each on one H100.", "PBEsol points that relax a cluster, with the search for lower states (first steps chosen on PET-MAD-S v1.6.0, corrected to them), in the DFT code (102 atoms): 31 s on one H100.", "rev-vdW-DF2 points that relax a cluster, with the search for lower states (first steps chosen on PET-MAD-S v1.6.0, corrected to them), in the DFT code (102 atoms): 36 s on one H100."]}